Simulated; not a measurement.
{"formula": "FrGdS2", "space_group": "R-3m", "property": "magnetic ground state among collinear orders", "method": {"name": "r²SCAN+rVV10", "program": "dft", "known_error": "On compounds whose moments are Gd's in our tests, it told rightly whether a magnet has a net moment or is an antiferromagnet in 74 of 88, and gave a net moment to 14 of the 68 antiferromagnets."}, "notes": ["The moments are spins alone, and a site's is that within a sphere whose radius is about 0.4 of its atom's shortest bond.", "The values with spin–orbit coupling rest on a further run, with no atom moved and the spins started along c. All the others leave it out.", "Nearly all the compounds of Fr from which the hull is built are copies of like elements' compounds, so a missing competing phase is likelier than usual.", "The gap in r²SCAN+rVV10 is typically 20 to 30% too narrow, by our tests.", "The nearest spins form triangles, whose three spins can't all be opposed. So a non-collinear order, which this search leaves out, may be lower."], "caution": "Some of these results are doubtful; see the notes after them.", "structure": {"cell": {"a": 4.12, "c": 24.533}, "sites": [["Fr", "3a", 0, 0, 0], ["Gd", "3b", 0, 0, 0.5], ["S", "6c", 0, 0, 0.2267]], "relaxed_in": "r²SCAN+rVV10", "starting_structure": "a guess, made by putting other elements into another crystal's structure, with its cell estimated from like compounds, by learned potentials and a fit to DFT's volumes"}, "values": {"magnetic_order": "antiferromagnetic", "kind_of_order_is_decided_in_this_method": true, "net_moment_μB_per_formula_unit": 0.0, "site_moments_μB": {"Gd": [6.97, -6.97]}, "with_spin_orbit": {"sizes_of_spin_moments_μB": {"Gd": 6.94}}, "without_it_on_the_same_k_points": {"sizes_of_spin_moments_μB": {"Gd": 6.97}}, "list_of_orders": [{"order": "the ground state's order (spins opposed in 2/3 of the Gd–Gd pairs at 4.12 Å, 2/3 at 7.14 Å and 1/3 at 8.52 Å)", "energy_meV_per_magnetic_atom": -2.1}, {"order": "spins opposed in 2/3 of the Gd–Gd pairs at 4.12 Å, 1/3 at 7.14 Å and 1/3 at 8.52 Å", "energy_meV_per_magnetic_atom": -2.0}, {"order": "spins opposed in 2/3 of the Gd–Gd pairs at 4.12 Å, 2/3 at 7.14 Å and 2/3 at 8.52 Å", "energy_meV_per_magnetic_atom": -2.0}, {"order": "spins opposed in none of the Gd–Gd pairs at 4.12 Å, none at 7.14 Å and all at 8.52 Å", "energy_meV_per_magnetic_atom": 0.0}, {"order": "parallel spins", "energy_meV_per_magnetic_atom": 0}]}, "ground_state": {"method": "r²SCAN+rVV10", "program": "dft", "energy_above_hull_meV_per_atom": 0}, "notes_on_the_results": {"notes": ["By their coarse meshes of k-points, the list's energies can be several meV off.", "Spins are opposed in 2/3 of the Gd–Gd pairs at 4.12 Å. The spins form alternating (101) layers, 3.5 Å apart.", "This is the lowest state found from five collinear starts. The list's distances and energies, per Gd, are from rougher runs with fewer k-points, on the structure relaxed from parallel spins. With the full k-points, and relaxed only where that promised a gain, this state lies 2.0 meV per Gd below parallel spins. Relaxing this order promised next to no gain, so its structure is the one to which the parallel start relaxed."]}}